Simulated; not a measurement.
{"material": "P4/nmm Bi₂OS₂(001) on P-3m1 SrMg₂As₂(0001)", "family": "junctions of semiconductors and insulators", "design": {"substrate": "SrMg2As2", "film": "Bi2OS2", "fit": 1}, "method": "One abrupt interface between two stoichiometric slabs in vacuum, at 0 K, with the film strained to the substrate. Indices are on the axes of each space group's standard setting. Each crystal was relaxed beforehand in r²SCAN+rVV10 in VASP. The learned potential PET-MAD ranked its faces and endings, and with D3 chose the arrangement, and but for magnetic metals and some other magnets set the film's thinning and inner displacements and each slab's far face, which DFT holds as they are. r²SCAN+rVV10 in our DFT code (PAW, 480 eV, dipole correction) relaxed up to 6 Å on each side of the interface, and the same atoms of each slab alone, for up to three pairs of endings. The values are those of the pair with the highest work of separation less the cost of its two cuts, which is the potential's less what the bare slabs gain in DFT. Band edges are those of the unstrained bulk crystals in HSE06, plus any spin–orbit shift, lined up by the atoms' potentials in each slab's middle, and followed to the interface along any field there. The spin–orbit shifts of Bi₂OS₂ are HSE06's own, on that build. They're how far the whole zone's edges move, against the mean potential, when the coupling is turned on. The spin–orbit shifts of SrMg₂As₂ are from r²SCAN in VASP.", "check_against_measurements": {"summary": "The valence offsets were compared with published measurements on 103 pairs, whatever face was measured, and the conduction offsets on 40, many of them derived from measured gaps. They were 0.91 and 0.93 eV off (root mean square). Half of the valence offsets were within 0.38 eV, but 19 missed by over 1 eV, and the worst by 3.9 eV. Sorted afterwards, those with a face that is said to be made neutral by a partly filled plane, or with a warning of a field, did no better than predicting no change, and those with a gap of over 6 eV were about 1.2 eV off. The work and the dipole are unchecked. About a fifth of the library was added after this comparison: most of its magnets, ordered alloys and semimetals, every crystal of over 24 atoms, and those with Pr, Nd or a noble gas.", "properties": {"valence offset": {"bar": "missed, with a mean error in a change of 0.92 eV, against a bar of 0.35 and 1.76 for predicting no change", "least_change_taken_as_resolved": "0.95 eV"}, "conduction offset": {"bar": "missed, with a mean error in a change of 0.70 eV, against a bar of 0.35 and 1.42 for predicting no change", "least_change_taken_as_resolved": "0.95 eV"}}}, "warnings": ["Nothing tests how far the two crystals would react in time, or whether this interface could be grown. Other faces, endings or oxygen contents can give very different values."], "caution": "Some of these results are doubtful; see the notes after them.", "substrate": {"formula": "SrMg2As2", "space_group": "P-3m1", "lattice_lengths_A": [4.402, 4.402, 7.389], "face": "(0001)", "cells_in_the_ending": 1, "outer_planes_before_relaxing": "Mg, As at 0.8 Å, Sr at 2.7 Å", "on_the_relaxed_bare_face": "each element's outermost atom lies at a depth of 0.0 Å for Mg, 0.6 Å for As and 2.6 Å for Sr", "hse06_gap_eV": 1.86, "r2scan_rvv10_gap_without_spin_orbit_coupling_eV": 1.7, "spin_orbit_coupling_included": true, "bare_ionisation_energy_eV": 4.18, "bare_electron_affinity_eV": 2.32}, "film": {"formula": "Bi2OS2", "space_group": "P4/nmm", "lattice_lengths_A": [3.951, 3.951, 13.92], "face": "(001)", "cells_in_the_ending": 1, "outer_planes_before_relaxing": "S, Bi at 0.4 Å, S at 2.9 Å", "on_the_relaxed_bare_face": "each element's outermost atom lies at a depth of 0.0 Å for S, 0.5 Å for Bi and 5.7 Å for O", "note": "The lattice lengths are the unstrained crystal's, and the bare levels the strained film's.", "hse06_gap_eV": 0.66, "r2scan_rvv10_gap_without_spin_orbit_coupling_eV": 1.16, "spin_orbit_coupling_included": true, "bare_ionisation_energy_eV": 5.46, "bare_electron_affinity_eV": 4.8}, "fit": "8 cells of Bi₂OS₂(001) on 7 of SrMg₂As₂(0001), with [010] along [1-100], in 117.5 Å² and 265 atoms; the film is strained by −2.5% and −3.5% in the plane and +3.0% along its normal", "values": {"valence_offset_eV": null, "conduction_offset_eV": null, "work_of_separation_J_per_m2": 0.63, "shortest_distance_across_A": 2.59, "interface_dipole_eV": null, "alignment": null}, "standard_errors": {}, "definitions": {"valence_offset_eV": "The film's valence edge less the substrate's.", "conduction_offset_eV": "The film's conduction edge less the substrate's.", "work_of_separation_J_per_m2": "The energy to part the interface into two relaxed slabs, with the film still strained.", "shortest_distance_across_A": "The shortest distance between an atom of the substrate and one of the film.", "interface_dipole_eV": "How far joining raises the film's levels against the substrate's, from where a common vacuum level puts them."}, "search": ["the learned potential PET-MAD, with D3's dispersion, relaxed 32 placings, and has a work of separation of 0.70 J/m² for this one", "SrMg₂As₂ ends, before relaxing and in one cell of its face, in Mg, As at 0.8 Å, Sr at 2.7 Å", "Bi₂OS₂ ends, before relaxing and in one cell of its face, in S, Bi at 0.4 Å, S at 2.9 Å"], "other_endings": [], "bonding": "shortest distance across 2.59 Å (S–Mg, the film's atom first); contacts within 1.17 times their covalent radii and 0.7 Å of both atoms' shortest: S–Mg 4.3 per nm² at 2.59–2.70 Å", "structure": {"cell_A": [[0.0, 7.624, 0.0], [-15.407, -3.812, 0.0], [0.0, 0.0, 61.44]], "symbols": "Mg As Sr As Mg Mg As Sr As Mg Mg As Sr As Mg Mg As Sr As Mg Mg As Sr As Mg Mg As Sr As Mg Mg As Sr As Mg Mg As Sr As Mg Mg As Sr As Mg Mg As Sr As Mg Mg As Sr As Mg Mg As Sr As Mg Mg As Sr As Mg Mg As Sr As Mg Mg As Sr As Mg Mg As Sr As Mg Mg As Sr As Mg Mg As Sr As Mg Mg As Sr As Mg Mg As Sr As Mg Mg As Sr As Mg S Bi S Bi O O Bi S Bi S S Bi S Bi O O Bi S Bi S S Bi S Bi O O Bi S Bi S S Bi S Bi O O Bi S Bi S S Bi S Bi O O Bi S Bi S S Bi S Bi O O Bi S Bi S S Bi S Bi O O Bi S Bi S S Bi S Bi O O Bi S Bi S S Bi S Bi O O Bi S Bi S S Bi S Bi O O Bi S Bi S S Bi S Bi O O Bi S Bi S S Bi S Bi O O Bi S Bi S S Bi S Bi O O Bi S Bi S S Bi S Bi O O Bi S Bi S S Bi S Bi O O Bi S Bi S S Bi S Bi O O Bi S Bi S", "substrate_atoms": 105, "positions_from_the_learned_potential_A": [[-11.01, 1.27, 6.56], [-13.21, 2.54, 7.15], [-13.2, 0.0, 9.16], [-11.0, 1.27, 11.08], [-13.21, 2.54, 11.89], [-11.0, 1.27, 13.78], [-13.21, 2.54, 14.59], [-13.21, 0.0, 16.53], [-11.0, 1.27, 18.47], [-13.21, 2.54, 19.27], [-11.0, 1.27, 21.17], [-13.21, 2.54, 21.97], [-13.21, 0.0, 23.94], [-11.04, 1.27, 25.87], [-13.2, 2.59, 26.61], [-6.61, 1.27, 6.56], [-8.81, 2.54, 7.15], [-8.8, 0.0, 9.16], [-6.6, 1.27, 11.08], [-8.8, 2.54, 11.89], [-6.6, 1.27, 13.78], [-8.8, 2.54, 14.59], [-8.8, 0.0, 16.53], [-6.6, 1.27, 18.47], [-8.8, 2.54, 19.27], [-6.6, 1.27, 21.17], [-8.81, 2.54, 21.96], [-8.8, 0.01, 23.91], [-6.69, 1.27, 25.82], [-8.88, 2.58, 26.58], [-8.81, 5.09, 6.56], [-11.01, -1.27, 7.15], [-11.0, 3.82, 9.16], [-8.8, 5.08, 11.08], [-11.0, -1.27, 11.89], [-8.8, 5.08, 13.78], [-11.0, -1.27, 14.59], [-11.0, 3.81, 16.53], [-8.8, 5.08, 18.47], [-11.0, -1.27, 19.27], [-8.8, 5.08, 21.17], [-11.01, -1.27, 21.97], [-11.01, 3.82, 23.92], [-8.71, 5.08, 25.79], [-10.89, -1.25, 26.52], [-2.21, 1.27, 6.56], [-4.4, 2.54, 7.15], [-4.4, 0.0, 9.16], [-2.2, 1.27, 11.08], [-4.4, 2.54, 11.89], [-2.2, 1.27, 13.78], [-4.4, 2.54, 14.59], [-4.4, 0.0, 16.53], [-2.2, 1.27, 18.47], [-4.4, 2.54, 19.27], [-2.2, 1.27, 21.17], [-4.4, 2.54, 21.96], [-4.41, 0.0, 23.9], [-2.29, 1.27, 25.79], [-4.55, 2.57, 26.54], [-4.41, 5.09, 6.56], [-6.61, -1.27, 7.15], [-6.6, 3.82, 9.16], [-4.4, 5.08, 11.08], [-6.6, -1.27, 11.89], [-4.4, 5.08, 13.78], [-6.6, -1.27, 14.59], [-6.6, 3.81, 16.53], [-4.4, 5.08, 18.47], [-6.6, -1.27, 19.27], [-4.4, 5.08, 21.17], [-6.6, -1.27, 21.96], [-6.6, 3.81, 23.9], [-4.31, 5.08, 25.81], [-6.45, -1.24, 26.54], [-13.21, -2.54, 6.56], [-0.0, 2.54, 7.15], [-15.41, -3.81, 9.16], [-13.21, -2.54, 11.08], [-0.0, 2.54, 11.89], [-13.21, -2.54, 13.78], [-0.0, 2.54, 14.59], [0.0, 0.0, 16.53], [-13.21, -2.54, 18.47], [-0.0, 2.54, 19.27], [-13.21, -2.54, 21.17], [-15.4, -1.27, 21.97], [-15.4, -3.81, 23.92], [-13.21, -2.52, 25.85], [-0.13, 2.56, 26.53], [-0.0, 5.09, 6.56], [-2.2, 6.36, 7.15], [-2.2, 3.82, 9.16], [-0.0, 5.08, 11.08], [-2.2, 6.35, 11.89], [-0.0, 5.08, 13.78], [-2.2, 6.35, 14.59], [-2.2, 3.81, 16.53], [-0.0, 5.08, 18.47], [-2.2, 6.35, 19.27], [-0.0, 5.08, 21.17], [-2.2, 6.35, 21.96], [-2.2, 3.82, 23.9], [-15.37, 1.27, 25.87], [-2.11, 6.4, 26.57], [-15.1, -2.87, 54.88], [-1.63, 6.66, 54.37], [-1.63, 6.65, 51.86], [-15.11, -2.88, 50.46], [-15.11, 2.84, 49.16], [-1.63, 0.94, 49.17], [-1.63, 6.66, 47.87], [-15.11, -2.87, 46.45], [-15.11, -2.88, 43.94], [-1.63, 6.65, 43.43], [-15.1, -2.87, 40.56], [-1.62, 6.66, 40.06], [-1.63, 6.66, 37.54], [-15.11, -2.88, 36.12], [-15.11, 2.84, 34.82], [-1.63, 0.94, 34.83], [-1.63, 6.66, 33.53], [-15.12, -2.88, 32.11], [-15.08, -2.88, 29.63], [-1.64, 6.64, 29.13], [-15.1, 0.94, 54.88], [-1.63, 2.85, 54.37], [-1.63, 2.84, 51.86], [-15.11, 0.94, 50.46], [-15.11, -0.97, 49.16], [-1.63, 4.75, 49.17], [-1.63, 2.84, 47.87], [-15.11, 0.94, 46.45], [-15.11, 0.94, 43.94], [-1.63, 2.84, 43.43], [-15.1, 0.94, 40.56], [-1.62, 2.85, 40.06], [-1.63, 2.84, 37.54], [-15.11, 0.94, 36.12], [-15.11, -0.97, 34.82], [-1.63, 4.75, 34.83], [-1.63, 2.84, 33.53], [-15.12, 0.94, 32.14], [-15.12, 0.92, 29.62], [-1.56, 2.85, 29.07], [-3.55, 0.94, 54.88], [-5.48, -0.96, 54.37], [-5.49, -0.97, 51.86], [-3.55, 0.94, 50.46], [-3.55, 6.65, 49.16], [-5.48, 0.94, 49.17], [-5.48, -0.97, 47.87], [-3.55, 0.94, 46.45], [-3.55, 0.94, 43.94], [-5.48, -0.97, 43.43], [-3.55, 0.94, 40.56], [-5.48, -0.97, 40.06], [-5.48, -0.97, 37.54], [-3.55, 0.94, 36.12], [-3.55, 6.65, 34.82], [-5.48, 0.94, 34.83], [-5.48, -0.97, 33.53], [-3.55, 0.94, 32.08], [-3.5, 0.94, 29.58], [-5.51, -0.98, 29.07], [-3.55, 4.76, 54.88], [-5.48, 2.85, 54.37], [-5.49, 2.84, 51.86], [-3.55, 4.75, 50.46], [-3.55, 2.84, 49.16], [-5.48, 4.75, 49.17], [-5.48, 2.84, 47.87], [-3.55, 4.75, 46.45], [-3.55, 4.75, 43.94], [-5.48, 2.84, 43.43], [-3.55, 4.75, 40.56], [-5.48, 2.85, 40.06], [-5.48, 2.84, 37.54], [-3.55, 4.75, 36.12], [-3.55, 2.84, 34.82], [-5.48, 4.75, 34.83], [-5.48, 2.84, 33.53], [-3.56, 4.75, 32.08], [-3.58, 4.74, 29.56], [-5.44, 2.84, 29.07], [-7.4, 0.94, 54.88], [-9.33, -0.96, 54.37], [-9.34, -0.97, 51.86], [-7.4, 0.94, 50.46], [-7.4, -0.97, 49.16], [-9.33, 0.94, 49.17], [-9.33, -0.97, 47.87], [-7.41, 0.94, 46.45], [-7.4, 0.94, 43.94], [-9.33, -0.97, 43.43], [-7.4, 0.94, 40.56], [-9.33, -0.97, 40.06], [-9.33, -0.97, 37.54], [-7.4, 0.94, 36.12], [-7.4, -0.97, 34.82], [-9.33, 0.94, 34.83], [-9.33, -0.97, 33.53], [-7.4, 0.94, 32.08], [-7.38, 0.92, 29.57], [-9.38, -0.96, 29.08], [-7.4, 4.76, 54.88], [-9.33, 2.85, 54.37], [-9.34, 2.84, 51.86], [-7.4, 4.75, 50.46], [-7.4, 2.84, 49.16], [-9.33, 4.75, 49.17], [-9.33, 2.84, 47.87], [-7.41, 4.75, 46.45], [-7.4, 4.75, 43.94], [-9.33, 2.84, 43.43], [-7.4, 4.75, 40.56], [-9.33, 2.85, 40.06], [-9.33, 2.84, 37.54], [-7.4, 4.75, 36.12], [-7.4, 2.84, 34.82], [-9.33, 4.75, 34.83], [-9.33, 2.84, 33.53], [-7.4, 4.75, 32.08], [-7.45, 4.75, 29.58], [-9.31, 2.83, 29.14], [-11.25, 0.94, 54.88], [-13.18, -0.96, 54.37], [-13.19, -0.97, 51.86], [-11.26, 0.94, 50.46], [-11.26, -0.97, 49.16], [-13.18, 0.94, 49.17], [-13.18, -0.97, 47.87], [-11.26, 0.94, 46.45], [-11.26, 0.94, 43.94], [-13.18, -0.97, 43.43], [-11.25, 0.94, 40.56], [-13.18, -0.97, 40.06], [-13.18, -0.97, 37.54], [-11.26, 0.94, 36.12], [-11.26, -0.97, 34.82], [-13.18, 0.94, 34.83], [-13.18, -0.97, 33.53], [-11.25, 0.95, 32.15], [-11.25, 0.92, 29.62], [-13.18, -0.94, 29.27], [-11.25, 4.76, 54.88], [-13.18, 2.85, 54.37], [-13.19, 2.84, 51.86], [-11.26, 4.75, 50.46], [-11.26, 2.84, 49.16], [-13.18, -2.87, 49.17], [-13.18, 2.84, 47.87], [-11.26, 4.75, 46.45], [-11.26, 4.75, 43.94], [-13.18, 2.84, 43.43], [-11.25, 4.75, 40.56], [-13.18, 2.85, 40.06], [-13.18, 2.84, 37.54], [-11.26, 4.75, 36.12], [-11.26, 2.84, 34.82], [-13.18, -2.87, 34.83], [-13.18, 2.84, 33.53], [-11.25, 4.74, 32.11], [-11.28, 4.75, 29.63], [-13.18, 2.82, 29.2]], "relaxed_positions_A": [[-11.01, 1.27, 6.56], [-13.21, 2.54, 7.15], [-13.2, 0.0, 9.16], [-11.0, 1.27, 11.08], [-13.21, 2.54, 11.89], [-11.0, 1.27, 13.78], [-13.21, 2.54, 14.59], [-13.21, 0.0, 16.53], [-11.0, 1.27, 18.47], [-13.21, 2.54, 19.27], [-11.0, 1.27, 21.17], [-13.21, 2.54, 21.99], [-13.21, 0.0, 23.94], [-11.04, 1.27, 25.93], [-13.2, 2.58, 26.63], [-6.61, 1.27, 6.56], [-8.81, 2.54, 7.15], [-8.8, 0.0, 9.16], [-6.6, 1.27, 11.08], [-8.8, 2.54, 11.89], [-6.6, 1.27, 13.78], [-8.8, 2.54, 14.59], [-8.8, 0.0, 16.53], [-6.6, 1.27, 18.47], [-8.8, 2.54, 19.27], [-6.6, 1.27, 21.17], [-8.81, 2.54, 21.98], [-8.8, 0.0, 23.91], [-6.7, 1.26, 25.88], [-8.88, 2.58, 26.59], [-8.81, 5.09, 6.56], [-11.01, -1.27, 7.15], [-11.0, 3.82, 9.16], [-8.8, 5.08, 11.08], [-11.0, -1.27, 11.89], [-8.8, 5.08, 13.78], [-11.0, -1.27, 14.59], [-11.0, 3.81, 16.53], [-8.8, 5.08, 18.47], [-11.0, -1.27, 19.27], [-8.8, 5.08, 21.17], [-11.01, -1.27, 21.99], [-11.01, 3.81, 23.93], [-8.7, 5.08, 25.86], [-10.89, -1.25, 26.54], [-2.21, 1.27, 6.56], [-4.4, 2.54, 7.15], [-4.4, 0.0, 9.16], [-2.2, 1.27, 11.08], [-4.4, 2.54, 11.89], [-2.2, 1.27, 13.78], [-4.4, 2.54, 14.59], [-4.4, 0.0, 16.53], [-2.2, 1.27, 18.47], [-4.4, 2.54, 19.27], [-2.2, 1.27, 21.17], [-4.4, 2.54, 21.97], [-4.41, -0.0, 23.9], [-2.31, 1.27, 25.85], [-4.54, 2.57, 26.56], [-4.41, 5.09, 6.56], [-6.61, -1.27, 7.15], [-6.6, 3.82, 9.16], [-4.4, 5.08, 11.08], [-6.6, -1.27, 11.89], [-4.4, 5.08, 13.78], [-6.6, -1.27, 14.59], [-6.6, 3.81, 16.53], [-4.4, 5.08, 18.47], [-6.6, -1.27, 19.27], [-4.4, 5.08, 21.17], [-6.6, -1.27, 21.97], [-6.6, 3.81, 23.9], [-4.3, 5.08, 25.88], [-6.46, -1.24, 26.56], [-13.21, -2.54, 6.56], [-0.0, 2.54, 7.15], [-15.41, -3.81, 9.16], [-13.21, -2.54, 11.08], [0.0, 2.54, 11.89], [-13.21, -2.54, 13.78], [0.0, 2.54, 14.59], [0.0, 0.0, 16.53], [-13.21, -2.54, 18.47], [0.0, 2.54, 19.27], [-13.21, -2.54, 21.17], [-15.4, -1.27, 21.99], [-15.4, -3.81, 23.93], [-13.21, -2.51, 25.95], [-0.12, 2.56, 26.55], [-0.0, 5.09, 6.56], [-2.2, 6.36, 7.15], [-2.2, 3.82, 9.16], [0.0, 5.08, 11.08], [-2.2, 6.35, 11.89], [0.0, 5.08, 13.78], [-2.2, 6.35, 14.59], [-2.2, 3.81, 16.53], [0.0, 5.08, 18.47], [-2.2, 6.35, 19.27], [0.0, 5.08, 21.17], [-2.2, 6.35, 21.98], [-2.2, 3.81, 23.91], [-15.37, 1.27, 25.93], [-2.12, 6.39, 26.58], [-15.1, -2.86, 54.85], [-1.63, 6.67, 54.34], [-1.63, 6.66, 51.83], [-15.11, -2.87, 50.43], [-15.11, 2.85, 49.13], [-1.63, 0.95, 49.14], [-1.63, 6.66, 47.84], [-15.11, -2.87, 46.42], [-15.11, -2.87, 43.91], [-1.63, 6.66, 43.4], [-15.1, -2.86, 40.53], [-1.62, 6.67, 40.02], [-1.63, 6.66, 37.51], [-15.11, -2.87, 36.09], [-15.11, 2.85, 34.79], [-1.63, 0.95, 34.8], [-1.63, 6.66, 33.5], [-15.12, -2.88, 32.08], [-15.07, -2.87, 29.59], [-1.64, 6.65, 29.14], [-15.1, 0.95, 54.85], [-1.63, 2.86, 54.34], [-1.63, 2.85, 51.83], [-15.11, 0.94, 50.43], [-15.11, -0.96, 49.13], [-1.63, 4.76, 49.14], [-1.63, 2.85, 47.84], [-15.11, 0.95, 46.42], [-15.11, 0.95, 43.91], [-1.63, 2.85, 43.4], [-15.1, 0.95, 40.53], [-1.62, 2.85, 40.02], [-1.63, 2.85, 37.51], [-15.11, 0.94, 36.09], [-15.11, -0.96, 34.79], [-1.63, 4.76, 34.8], [-1.63, 2.85, 33.5], [-15.13, 0.96, 32.14], [-15.13, 0.93, 29.6], [-1.57, 2.86, 29.08], [-3.55, 0.95, 54.85], [-5.48, -0.95, 54.34], [-5.48, -0.97, 51.83], [-3.55, 0.94, 50.43], [-3.55, 6.66, 49.13], [-5.48, 0.95, 49.14], [-5.48, -0.96, 47.84], [-3.55, 0.95, 46.42], [-3.55, 0.95, 43.91], [-5.48, -0.96, 43.4], [-3.55, 0.95, 40.53], [-5.48, -0.96, 40.02], [-5.48, -0.96, 37.51], [-3.55, 0.94, 36.09], [-3.55, 6.66, 34.79], [-5.48, 0.95, 34.8], [-5.48, -0.96, 33.5], [-3.55, 0.95, 32.05], [-3.51, 0.94, 29.55], [-5.52, -0.97, 29.07], [-3.55, 4.76, 54.85], [-5.48, 2.86, 54.34], [-5.48, 2.85, 51.83], [-3.55, 4.76, 50.43], [-3.55, 2.85, 49.13], [-5.48, 4.76, 49.14], [-5.48, 2.85, 47.84], [-3.55, 4.76, 46.42], [-3.55, 4.76, 43.91], [-5.48, 2.85, 43.4], [-3.55, 4.76, 40.53], [-5.48, 2.85, 40.02], [-5.48, 2.85, 37.51], [-3.55, 4.76, 36.09], [-3.55, 2.85, 34.79], [-5.48, 4.76, 34.8], [-5.48, 2.85, 33.5], [-3.56, 4.76, 32.07], [-3.58, 4.75, 29.54], [-5.44, 2.84, 29.07], [-7.4, 0.95, 54.85], [-9.33, -0.95, 54.34], [-9.34, -0.97, 51.83], [-7.4, 0.94, 50.43], [-7.4, -0.96, 49.13], [-9.33, 0.95, 49.14], [-9.33, -0.96, 47.84], [-7.41, 0.95, 46.42], [-7.4, 0.95, 43.91], [-9.33, -0.96, 43.4], [-7.4, 0.95, 40.53], [-9.33, -0.96, 40.02], [-9.33, -0.96, 37.51], [-7.4, 0.94, 36.09], [-7.4, -0.96, 34.79], [-9.33, 0.95, 34.8], [-9.33, -0.96, 33.5], [-7.39, 0.95, 32.08], [-7.38, 0.93, 29.54], [-9.38, -0.95, 29.1], [-7.4, 4.76, 54.85], [-9.33, 2.86, 54.34], [-9.34, 2.85, 51.83], [-7.4, 4.76, 50.43], [-7.4, 2.85, 49.13], [-9.33, 4.76, 49.14], [-9.33, 2.85, 47.84], [-7.41, 4.76, 46.42], [-7.4, 4.76, 43.91], [-9.33, 2.85, 43.4], [-7.4, 4.76, 40.53], [-9.33, 2.85, 40.02], [-9.33, 2.85, 37.51], [-7.4, 4.76, 36.09], [-7.4, 2.85, 34.79], [-9.33, 4.76, 34.8], [-9.33, 2.85, 33.5], [-7.4, 4.76, 32.05], [-7.45, 4.76, 29.55], [-9.31, 2.84, 29.15], [-11.25, 0.95, 54.85], [-13.18, -0.95, 54.34], [-13.19, -0.97, 51.83], [-11.26, 0.94, 50.43], [-11.26, -0.96, 49.13], [-13.18, 0.95, 49.14], [-13.18, -0.96, 47.84], [-11.26, 0.95, 46.42], [-11.26, 0.95, 43.91], [-13.18, -0.96, 43.4], [-11.25, 0.95, 40.53], [-13.18, -0.96, 40.02], [-13.18, -0.96, 37.51], [-11.26, 0.94, 36.09], [-11.26, -0.96, 34.79], [-13.18, 0.95, 34.8], [-13.18, -0.96, 33.5], [-11.24, 0.96, 32.14], [-11.24, 0.93, 29.6], [-13.18, -0.93, 29.42], [-11.25, 4.76, 54.85], [-13.18, 2.86, 54.34], [-13.19, 2.85, 51.83], [-11.26, 4.76, 50.43], [-11.26, 2.85, 49.13], [-13.18, -2.87, 49.14], [-13.18, 2.85, 47.84], [-11.26, 4.76, 46.42], [-11.26, 4.76, 43.91], [-13.18, 2.85, 43.4], [-11.25, 4.76, 40.53], [-13.18, 2.85, 40.02], [-13.18, 2.85, 37.51], [-11.26, 4.76, 36.09], [-11.26, 2.85, 34.79], [-13.18, -2.87, 34.8], [-13.18, 2.85, 33.5], [-11.24, 4.74, 32.08], [-11.29, 4.76, 29.59], [-13.18, 2.82, 29.21]], "largest_force_eV_per_A": 0.026}, "notes_on_the_results": {"warnings": ["The comparison with measurements had no search of the whole zone, and took every spin–orbit shift from r²SCAN, so it doesn't test how the edges of Bi₂OS₂ are found here."], "why_null": "Values of valence_offset_eV, conduction_offset_eV, interface_dipole_eV and alignment that aren't known to be sound are left out."}, "run_times": ["structure search with the learned potential PET-MAD and D3 (265 atoms): 391 s on 16 vCPUs (AMD EPYC).", "r²SCAN+rVV10 potentials and edges of a bulk crystal in our DFT code, 2 runs (5 to 10 atoms): 5 s each on 16 vCPUs (AMD EPYC).", "HSE06 band edges of a bulk crystal in our DFT code, 2 runs (5 to 10 atoms): 9 to 12 s each on 16 vCPUs (AMD EPYC).", "r²SCAN+rVV10 relaxation of a slab in our DFT code, 3 runs (105 to 265 atoms): 63 to 1,032 s each on 16 vCPUs (AMD EPYC).", "r²SCAN+rVV10 single point of a slab in our DFT code (265 atoms): 506 s on 60 vCPUs (AMD EPYC).", "r²SCAN+rVV10 single point of a slab in our DFT code, 2 runs (105 to 160 atoms): 157 to 261 s each on 16 vCPUs (AMD EPYC).", "HSE06 band edges of SrMg₂As₂, at listed points and over the zone, in our DFT code (5 atoms): 10 s on 16 vCPUs (AMD EPYC).", "HSE06 band edges of Bi₂OS₂, at listed points and over the zone, in our DFT code (10 atoms): 23 s on 16 vCPUs (Intel Xeon).", "HSE06 band edges of Bi₂OS₂ over the zone, without and with spin–orbit coupling, each started from r²SCAN, in our DFT code (10 atoms): 63 s on 16 vCPUs (Intel Xeon)."]}